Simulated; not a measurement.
{"formula": "La2GeRuO8", "space_group": "C2", "property": "magnetic ordering temperature, exchange couplings and magnons", "method": {"name": "r²SCAN fit to collinear orders' energies, with a classical Monte Carlo", "program": "The DFT code and UppASD 6.0.2", "known_error": "On insulators in our tests, it came within a quarter of the measured ordering temperature for 8 of 17, and was mostly too high."}, "notes": ["These values belong to the calculated collinear order, which may well not be the real one, and another order would have others.", "The couplings are from the energies of collinear orders, with the relaxed crystal held. 10 runs were made, in cells of up to 24 atoms. The k-meshes have 60 to 80 points.", "They are fitted to E = −Σ J e·e over pairs of unit vectors, so a positive J favours parallel spins. There are 5 couplings, out to 7.2 Å, which take in those of longer bonds. They have as many terms as there are energies, so nothing tests the fit.", "The model leaves out anisotropy, which can hold a collinear order against a small gain.", "The Curie–Weiss temperature is much rougher than an ordering temperature, and can have the wrong sign where couplings compete.", "A coupling's neighbours are the number of such pairs that an atom of its first site has, on average.", "With the same couplings, quantum spins S would have mean-field and Curie–Weiss temperatures (S + 1)/S times as large as these classical ones.", "The remaining notes are on the crystal's structure and ground state.", "r²SCAN can choose the wrong magnetic order, or give one to a crystal that really has none."], "caution": "Some of these results are doubtful; see the notes after them.", "structure": {"cell": {"a": 7.178, "b": 11.668, "c": 5.023, "beta": 130.2}, "sites": [["La", "2a", 0, 0, 0], ["La", "2b", 0, 0.2664, 0.5], ["Ge", "2a", 0, 0.5164, 0], ["Ru", "2b", 0, 0.7232, 0.5], ["O", "4c", 0.1292, 0.8288, 0.3973], ["O", "4c", 0.1495, 0.4295, 0.9036], ["O", "4c", 0.2043, 0.5989, 0.3915], ["O", "4c", 0.2347, 0.175, 0.0744]], "relaxed_in": "r²SCAN", "starting_structure": "a guess, made by putting other elements into another crystal's structure, and relaxing or resizing it with learned potentials"}, "values": {"neel_temperature_K": null, "mean_field_temperature_K": null, "curie_weiss_temperature_K": -75, "model_keeps_the_order": false, "magnon_bandwidth_meV": null, "mean_spins_with_what_they_induce_μB": {"Ru": 2.0}, "chief_couplings": [{"pair": "Ru–Ru", "distance_Å": 5.02, "neighbours": 2, "spins": "opposed", "J_meV": -3.54}, {"pair": "Ru–Ru", "distance_Å": 5.5, "neighbours": 2, "spins": "opposed", "J_meV": -3.23}, {"pair": "Ru–Ru", "distance_Å": 6.85, "neighbours": 4, "spins": "parallel", "J_meV": -0.02}, {"pair": "Ru–Ru", "distance_Å": 6.99, "neighbours": 4, "spins": "opposed", "J_meV": -0.18}, {"pair": "Ru–Ru", "distance_Å": 7.18, "neighbours": 2, "spins": "parallel", "J_meV": -2.53}]}, "ground_state": {"method": "r²SCAN", "program": "dft", "energy_above_hull_meV_per_atom": 20, "magnetic_order": "antiferromagnetic"}, "notes_on_the_results": {"notes": ["All of one atom's couplings add up to: Ru +9.14 meV. In such a sum each counts as positive where it favours this order. In the model, parallel spins lie 14 meV per spin above this order, with the structure held.", "Cooled in UppASD, the model ends in a spiral or canted state, 0.57 meV per spin below this order. That gain is 11.1% of the cooled state's energy. In that state the Ru–Ru pairs at 5.02 Å that are opposed in this order have a mean cosine of −0.67, and the Ru–Ru pairs at 7.18 Å that are parallel in this order have a mean cosine of −0.11.", "In a classical Monte Carlo (UppASD) the cooled state orders at 17 K, against 40 K in mean field. Since that state isn't the collinear order that was calculated, neither of its temperatures is given as a value.", "The remaining notes are on the crystal's structure and ground state.", "Without a U, the gap in r²SCAN of a compound with moments on an open d shell can be several times too narrow.", "The ground state leaves out spin–orbit coupling, which is strong on Ru, and can change or remove the moments, and with them the order and any gap."]}, "run_times": {"this_property": ["r²SCAN single point, 10 runs (24 atoms, spin-polarised): from 16 s (60 k-points) to 31 s (80 k-points) on 16 vCPUs (AMD EPYC), summing to 4.2 min.", "UppASD, classical Heisenberg Monte Carlo temperature scan with the model's ground state (2 spins and 14 couplings per cell, supercells of some thousands of spins): 14 s on 16 vCPUs (Intel Xeon).", "Together these used 71 vCPU-minutes."]}}